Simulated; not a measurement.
{"formula": "Cs3AlTi2O7", "space_group": "C2/c", "property": "effective masses", "method": {"name": "r²SCAN without spin–orbit coupling or phonons, as the bare bands' conductivity masses, averaged over each edge's carriers at 300 K", "program": "The DFT code and BoltzTraP2 26.3.1"}, "notes": ["A carrier's mass is the harmonic mean over directions.", "The distance to the next band is the least at one k-point, among the states within 0.1 eV of the edge.", "A density-of-states mass gives the effective density of states at 300 K, and can lie under the conductivity mass where a band isn't parabolic.", "Values are capped at 50 mₑ. A heavier mass is only rough, and the interpolation's noise can make it far too light.", "Coordinates of k are in the reciprocal axes of the conventional cell.", "The remaining notes are on the crystal's structure and ground state.", "In a wide-gap oxide of Ti, V, Nb, Ta, Mo or W, the gap in r²SCAN is typically 0 to 15% below the measured edge of absorption, by our tests."], "caution": "Some of these results are doubtful; see the notes after them.", "values": {"electron_mass_mₑ": 23, "electron_masses_by_direction_mₑ": {"at 13° from [101]": 12, "at 3° from [10−1]": 30, "along b": "over 50"}, "electron_density_of_states_mass_mₑ": 9.9, "effective_density_of_conduction_states_at_300_K_per_cm3": 7.8e+20, "conduction_bottom_at": "Γ", "distance_to_the_next_conduction_band_eV": 0.0, "hole_mass_mₑ": 11, "hole_masses_by_direction_mₑ": {"at 19° from the normal to the bc plane": 4.4, "at 19° from c": 42, "along b": 48}, "hole_density_of_states_mass_mₑ": 14, "effective_density_of_valence_states_at_300_K_per_cm3": 1.4e+21, "valence_top_at": "zone-boundary point k = (0.5, 0.5, 0)", "distance_to_the_next_valence_band_eV": 0.0}, "structure": {"cell": {"a": 9.968, "b": 17.187, "c": 7.949, "beta": 128.25}, "sites": [["Cs", "4e", 0, 0.2345, 0.25], ["Cs", "8f", 0.2263, 0.4441, 0.2561], ["Al", "4e", 0, 0.814, 0.25], ["Ti", "8f", 0.1734, 0.3483, 0.7634], ["O", "4e", 0, 0.6021, 0.25], ["O", "8f", 0.1196, 0.1262, 0.9789], ["O", "8f", 0.1374, 0.2428, 0.7305], ["O", "8f", 0.1669, 0.3821, 0.5531]], "relaxed_in": "r²SCAN", "starting_structure": "a guess, made by putting other elements into another crystal's structure, and relaxing or resizing it with learned potentials"}, "ground_state": {"method": "r²SCAN", "program": "dft", "energy_above_hull_meV_per_atom": 0, "magnetic_order": "none"}, "notes_on_the_results": {"notes": ["Electrons, whose edge lies at Γ: 12.2 mₑ at 13° from [101], 30.3 at 3° from [10−1] and 71 along b, with a harmonic mean of 23.3. Their density-of-states mass, with all bands and valleys, is 9.89 mₑ. At the edge's own wavevector, the next band lies 0.04 eV higher. Among the states within 0.1 eV of the edge, that vertical distance falls to zero."], "on_the_method": {"known_error": "We have no test on bands as narrow as its electrons' and holes', whose masses depend strongly on the functional, and whose real carriers often hop as small polarons."}}, "run_times": {"this_property": ["r²SCAN single point with band energies, 5 runs (26 atoms, 3×3×3 k-mesh): from 14 s (bands at 17 k-points) to 76 s (bands at 320 k-points) on 16 vCPUs (Intel Xeon), summing to 3.9 min.", "BoltzTraP2, band interpolation and Boltzmann transport (26 atoms, 16 bands, 261 irreducible k-points): 5 s on 4 vCPUs (Intel Xeon).", "Together these used 62 vCPU-minutes."]}}